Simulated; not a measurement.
{"series": "Adsorption of Hhfac on the bare nonpolar faces of hexagonal semiconductors", "what_changes": "the compound", "about": "These values are gathered from the members' own records, and the series may have further members that aren't given here. A pair of members is compared in the methods that have both. The methods disagree on it if two put it in opposite orders, each by more than any stated margin, and it's otherwise too close to tell if one is within that margin. Signs are counted likewise. A percentage is null where the mean size is within the margin. Agreement between methods doesn't show that they're right.", "quantities": [{"quantity": "adsorption energy, in eV", "methods_and_checks": ["Plane-wave PAW DFT, with one adsorbate in a periodic slab's cell. A learned potential proposed the poses, r²SCAN+rVV10 relaxed the best, and the other functionals took its lowest structure, which they relaxed again on metals and left as it was elsewhere, so another form may be lower in them. Each value is for the lowest structure found in which the adsorbate stays whole, counted from the clean slab and the free adsorbate, and is negative for binding. A member that reacted in every start, or in effect in its lowest structure, is missing. Reactions weren't searched for and no barrier was calculated, so a member with no remark on a lower product may be only metastable too. Members can also differ in their cell, as each one's coverage shows, and unlike surfaces in their slab's thickness and in how fully they're ended."], "members": [{"member": "bare AlN(10-10)", "note": "1.1 per nm²; O bonded to the surface's Al at 1.79 Å, hydrogen-bonded; the search also met a lower product of a reaction, at -5.48 eV in r²SCAN+rVV10; its class is unchecked against measurements", "r²SCAN+rVV10": -3.61, "rev-vdW-DF2": -3.08, "RPBE-D3": -2.64, "HSE06-D3": -3.51, "ωB97M-V": -3.77}, {"member": "bare GaN(10-10)", "note": "1.0 per nm²; C bonded to the surface's N at 1.53 Å, hydrogen-bonded; the search also met a lower product of a reaction, at -4.22 eV in r²SCAN+rVV10; its class is unchecked against measurements", "r²SCAN+rVV10": -2.8, "rev-vdW-DF2": -2.31, "RPBE-D3": -1.99, "HSE06-D3": -2.82, "ωB97M-V": -2.95}, {"member": "bare wurtzite ZnO(10-10)", "note": "0.7 per nm²; C bonded to the surface's O at 1.48 Å, hydrogen-bonded; the search also met a lower product of a reaction, at -2.64 eV in r²SCAN+rVV10; its class is unchecked against measurements", "r²SCAN+rVV10": -2.02, "rev-vdW-DF2": -1.51, "RPBE-D3": -1.36, "HSE06-D3": -1.93, "ωB97M-V": -2.14}], "agreement": {"margin": 0.05, "all methods": {"on_each_member's_sign": {"agree": 3, "disagree": 0}, "on_each_pair's_order": {"agree": 3, "disagree": 0}}, "rev-vdW-DF2 against r²SCAN+rVV10": {"on_each_member's_sign": {"agree": 3, "disagree": 0}, "on_each_pair's_order": {"agree": 3, "disagree": 0}, "mean_difference": 0.51, "mean_absolute_difference_as_percent_of_the_mean_size": 18.1, "mean_absolute_difference_in_changes_between_members_as_percent_of_their_mean_size": 2.5}, "RPBE-D3 against r²SCAN+rVV10": {"on_each_member's_sign": {"agree": 3, "disagree": 0}, "on_each_pair's_order": {"agree": 3, "disagree": 0}, "mean_difference": 0.813, "mean_absolute_difference_as_percent_of_the_mean_size": 28.9, "mean_absolute_difference_in_changes_between_members_as_percent_of_their_mean_size": 19.5}, "HSE06-D3 against r²SCAN+rVV10": {"on_each_member's_sign": {"agree": 3, "disagree": 0}, "on_each_pair's_order": {"agree": 3, "disagree": 0}, "mean_difference": 0.0567, "mean_absolute_difference_as_percent_of_the_mean_size": 2.5, "mean_absolute_difference_in_changes_between_members_as_percent_of_their_mean_size": 7.5}, "ωB97M-V against r²SCAN+rVV10": {"on_each_member's_sign": {"agree": 3, "disagree": 0}, "on_each_pair's_order": {"agree": 3, "disagree": 0}, "mean_difference": -0.143, "mean_absolute_difference_as_percent_of_the_mean_size": 5.1, "mean_absolute_difference_in_changes_between_members_as_percent_of_their_mean_size": 2.5}}}]}